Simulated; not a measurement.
{"reaction": "Pt(CH2CHCH2)2 + CH3CH2I → Pt(CH2CHCH2)2(C2H5)I", "what": "Oxidative addition in the gas: the metal inserts into the C–I bond of CH3CH2I.", "abbreviations": {"CH2CHCH2": "allyl"}, "about": "One reaction of two uncharged molecules in the gas. The first is a precursor for atomic layer or chemical vapour deposition, a fragment of one or the product of its earlier exchanges, and the other a co-reactant, etchant, by-product or radical that it may meet. Such reactions run where doses overlap, and are only analogues of those on a surface. The reaction was listed by rule, so the same pair may react faster in another way, and its molecules may never have been made. Each is taken as a monomer, though some, such as BH3 and many of Al's, dimerise. Formulas show which atoms are joined, and no multiple bonds.", "method": {"program": "PySCF 2.15.1, in Gaussian basis sets with density fitting. Elements beyond Kr have scalar-relativistic core potentials, and lighter ones no relativity.", "search": "The learned potential OrbMol-v2 searched each molecule's shapes, conformers and spins. It sought the path from random guesses with the bonds half made, and by drawing the free molecules together, and followed each saddle down on both sides. Isomers of one complex are taken to interconvert freely.", "structures": "The lowest few forms of each molecule and the lowest path's saddles were relaxed in ωB97X-D3(BJ), in def2-TZVP with def2-SVP on C and H. So were that path's intermediates, and the reactants' complex and the deepest one where the potential binds them by over 34 kJ/mol, in one whole spin. That functional also gave the harmonic vibrations (by finite differences), the dipoles, the Mayer bond orders and the Hirshfeld charges, whose free atoms are spherical, spin-restricted Hartree–Fock ones.", "energies": "Single points on those structures in def2-TZVPD, with no counterpoise correction. ωB97M-V is the main method, and each molecule has the spin that is lowest in it. Open shells are unrestricted, and so is a singlet saddle, pair's complex or molecule with a partly filled d shell, where ωB97X-D3(BJ) finds that lower. Those states were tested for stability only in that functional, from which the others start. The d⁰ molecules of Cr, Ru and Os were tested too, unless a doubt says otherwise, but are taken as open shells only where all four functionals prefer that by 8 kJ/mol or more, since exact exchange favours it. Other singlet molecules are restricted and untested. r²SCAN has no exact exchange, and usually puts barriers too low. Spin–orbit coupling is left out, but for the levels of free O, OH and halogen atoms, which are from separate first-order PBE0 runs in our DFT code.", "thermal_terms": "Ideal gases at 1 bar, of rigid rotors with unscaled harmonic vibrations, each in one conformer. The entropy of modes under about 100 cm⁻¹ is damped by Grimme's formula. All the methods share these terms.", "rates": "Transition-state theory from the free reactants over each saddle, with Eckart's tunnelling. That is in series with their meeting, as hard spheres 5 Å across, and with the products' parting, by detailed balance with such a meeting (or for a single product, with its falling apart at kT/h). They're forward rates, in the limit of high pressure, with any complex in a steady state. An error of 10 kJ/mol changes one eightfold at 300 °C. The shared entropies' error can be tenfold too, and isn't in the spread."}, "known_errors": ["Against measurements on small molecules, ωB97M-V missed three of our five marks. Its reaction enthalpies are off by 7 kJ/mol on average (8%) in 27 cases with no transition metal, which passed, and by 20 (24%) in 14 with one, which missed. Its 16 rates of abstraction are off threefold on average, which passed. Its 12 other rates are off twentyfold, and their changes between like cases by 106%, which missed. The worst are its only two of transition metals: Ti(NMe2)4 with NH3 is ten million times too slow, for no known reason, and Fe(CO)4 with H2, which changes spin, 20,000 times too fast. Its 20 activation energies are off by 7 kJ/mol (42%), which missed. In that order CCSD(T), which lacks that Ti case, is off by 6%, 16%, elevenfold, eightfold and 21%. Four more cases have no calculated rate. Nearly all the rates are of silanes and germanes, and none is of Mo, W, Ru, Rh or Ir, nor of an exchange between centres, a silylation, an addition to an oxo or a transfer of O.", "In 47 random cases with a rate, most of them small, a separate search from other random starts gave one over ten times higher in 1 (2%), by 300,000 times, and over ten times lower in 2.", "DFT refines only the potential's lowest saddle for a stage, unless that fails. "], "molecules": {"Pt(CH2CHCH2)2": {"spin": "singlet", "charges_e": ["Pt +0.27"], "dipole_D": 0.32, "symmetry_number": 2}, "CH3CH2I": {"spin": "singlet", "reacting_bonds": ["C–I 2.13 Å, order 1.03"], "charges_e": ["C -0.08"], "dipole_D": 1.91, "symmetry_number": 1}, "Pt(CH2CHCH2)2(C2H5)I": {"spin": "singlet", "reacting_bonds": ["Pt–C 2.10 Å, order 0.82", "Pt–I 2.65 Å, order 0.77"], "charges_e": ["Pt +0.47"], "dipole_D": 5.75, "symmetry_number": 1}}, "the_parted_bond_in_the_product": "C–I 3.28 Å, order 0.03", "reaction_enthalpy_at_298_K_kJ_mol": {"ωB97M-V": -7.0, "PW6B95-D3(BJ)": -7.5, "PBE0-D3(BJ)": -13.2, "r²SCAN-D4": -21.8, "range": "14.8 kJ/mol, 120% of their mean size", "signs": "agree"}, "of_which_zero_point_kJ_mol": 8.7, "reaction_entropy_at_298_K_J_mol_K": -178.7, "ωB97M-V_reaction_free_energy_at_1_bar_kJ_mol": {"100 °C": 60.2, "200 °C": 78.5, "300 °C": 96.7, "400 °C": 114.8}, "paths": [{"whole_spin": "singlet", "tries": 200, "path": "The lowest found. A lower one may exist.", "stages": [{"saddle_between": "the reactants' complex and the product, by descents on the potential, whose saddle is like this one", "imaginary_mode_cm-1": "251i", "enthalpy_over_the_free_reactants_at_298_K_kJ_mol": {"ωB97M-V": 129.7, "PW6B95-D3(BJ)": 124.3, "PBE0-D3(BJ)": 120.5, "r²SCAN-D4": 113.6, "range": "16.1 kJ/mol, 13% of their mean size", "signs": "agree"}, "of_which_zero_point_kJ_mol": -3.3, "entropy_at_298_K_J_mol_K": -158.0, "parting": ["C–I 2.42 Å, order 0.68"], "forming": ["Pt–C 2.35 Å, order 0.36", "Pt–I 2.61 Å, order 0.51"], "charge_on_the_first_reactants_atoms_e": -0.06, "structure_Å": "Pt 0.00 0.00 0.00; C -3.80 -0.83 -0.10; H -4.64 -0.74 0.59; H -3.97 -0.52 -1.14; C -2.62 -1.33 0.29; H -2.52 -1.64 1.34; C -1.40 -1.46 -0.55; H -1.65 -1.37 -1.62; H -0.93 -2.45 -0.39; C 1.40 1.39 1.09; H 0.69 1.98 1.67; H 2.17 1.95 0.56; C 1.62 0.04 1.40; H 2.53 -0.46 1.04; C 0.52 -0.76 1.89; H -0.16 -0.32 2.63; H 0.67 -1.84 2.01; C -1.06 3.05 -1.12; H -1.95 3.56 -0.71; H -0.21 3.29 -0.46; H -0.86 3.45 -2.12; C -1.33 1.56 -1.14; H -2.04 1.23 -1.90; H -1.72 1.21 -0.16; I 0.52 0.72 -2.45"}]}], "rates": {"°C": [100, 200, 300, 400], "log10_rate_constant_cm3_per_molecule_and_s": {"ωB97M-V": [-32.9, -29.0, -26.5, -24.7], "PW6B95-D3(BJ)": [-32.2, -28.5, -26.0, -24.3], "PBE0-D3(BJ)": [-31.7, -28.0, -25.6, -24.0], "r²SCAN-D4": [-30.7, -27.3, -25.0, -23.4], "range": [2.2, 1.7, 1.5, 1.3]}, "ωB97M-V_log10_chance_per_collision": [-23.3, -19.4, -16.9, -15.1], "ωB97M-V_limited_at_300_°C_by": "a saddle", "ωB97M-V_tunnelling_factor_at_the_highest_saddle": [1.0, 1.0, 1.0, 1.0]}, "doubts": ["A single product has to lose its energy in collisions, so at a reactor's low pressure the rate can be far lower, or the product may fall apart in another way.", "Only side-on paths were sought, and none by attack on the carbon's back or by radicals."], "run_times": ["search over shapes, conformers and spins, with the learned potential OrbMol-v2, 2 runs (8 to 17 atoms): 19 to 99 s each on 4 vCPUs (AMD EPYC).", "ωB97X-D3(BJ) relaxations and vibrations, and single points in four functionals, in PySCF, 2 runs (17 to 25 atoms): 759 to 5,480 s each on 8 vCPUs (AMD EPYC).", "ωB97X-D3(BJ) relaxations and vibrations, and single points in four functionals, in PySCF (8 atoms): 100 s on 4 vCPUs (AMD EPYC).", "search over shapes, conformers and spins, with the learned potential OrbMol-v2 (25 atoms): 118 s on 16 vCPUs (Intel Xeon).", "search for a reaction's path, with the learned potential OrbMol-v2, 2 runs (25 atoms): 1,219 to 1,720 s each on 16 vCPUs (AMD EPYC).", "ωB97X-D3(BJ) saddle search and vibrations, and single points in four functionals, in PySCF (25 atoms): 3,213 s on 8 vCPUs (AMD EPYC)."]}